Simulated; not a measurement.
{"formula": "Ag2B2SeS3", "space_group": "C2", "property": "phonon spectrum", "method": {"name": "harmonic phonons by finite displacements in r²SCAN", "program": "The DFT code for the forces and phonopy 4.13 for the dynamical matrices, with our own scripts for the force constants, their interpolation and the sums", "known_error": "In our tests of r²SCAN on insulators without moments, the highest optical frequency at Γ, without any longitudinal shift, was typically 1.3% from the measured one (91 crystals) and the entropy at 298 K 1.2% (62), with nine in ten within about 6 and 4%, but one soft polar mode was 30% too low. Those tests had phonopy's usual interpolation, and not this one, which hasn't been tested against measurement. It's least sure for the softest sound waves, which it can make too stiff or too soft, and so for the displacements, above all in layers, chains or molecules."}, "notes": ["The force constants are from frozen waves at 6 distinct wavevectors, on a superlattice that is at least 10 Å across.", "The LO–TO splitting is from Born charges and ε∞ found by perturbation theory with r²SCAN.", "The optical frequencies at Γ are without the shift of the longitudinal modes.", "The sums over the modes are given whether or not the crystal survives to each temperature, and leave out anharmonicity and thermal expansion.", "An instability between the calculated wavevectors could be missed, as could a weak one to a uniform strain.", "The Debye temperature is that of a Debye spectrum with the same mean frequency, and can lie far from the usual one, which rests on the sound waves.", "Wavevectors q are in the reciprocal axes of the conventional cell.", "The remaining notes are on the crystal's structure and ground state.", "r²SCAN puts Cu's and Ag's filled d levels too high, so such a compound's gap is typically 0.6 to 1.1 eV too narrow, and can close."], "structure": {"cell": {"a": 10.075, "b": 5.472, "c": 5.699, "beta": 121.21}, "sites": [["Ag", "4c", 0.1391, 0, 0.8991], ["B", "4c", 0.1289, 0.463, 0.3893], ["Se", "2a", 0, 0.6348, 0], ["S", "2b", 0, 0.296, 0.5], ["S", "4c", 0.2593, 0.2235, 0.3529]], "relaxed_in": "r²SCAN", "starting_structure": "a guess, made by putting other elements into a known structure and scaling its cell"}, "values": {"has_imaginary_modes": false, "highest_frequency_cm-1": 695, "optical_frequencies_at_gamma_cm-1": [38, 47, 66, 92, 122, 133, 173, 209, 255, 267, 278, 312, 337, 367, 390, 478, 537, 565, 584, 636, 656], "highest_longitudinal_frequency_at_gamma_cm-1": 682, "frequencies_at_zone_boundary_cm-1": {"q = (1, 0, 1/2)": [13, 54, 62, 63, 77, 86, 116, 132, 156, 195, 234, 237, 267, 269, 282, 311, 362, 368, 500, 522, 582, 618, 630, 687], "q = (1, 0, 0)": [32, 45, 59, 63, 67, 81, 147, 163, 187, 201, 227, 228, 259, 259, 269, 276, 367, 372, 479, 561, 568, 589, 670, 695], "q = (1/2, 1/2, 0)": [37, 48, 60, 63, 76, 84, 121, 135, 166, 198, 213, 222, 247, 281, 291, 314, 360, 399, 475, 546, 577, 628, 634, 666], "q = (0, 0, 1/2)": [42, 48, 63, 64, 73, 81, 129, 146, 155, 175, 194, 207, 236, 270, 312, 342, 363, 406, 525, 530, 568, 599, 620, 679], "q = (1/2, 1/2, 1/2)": [47, 50, 57, 59, 65, 73, 139, 159, 169, 183, 222, 232, 243, 263, 295, 321, 360, 403, 503, 542, 598, 626, 633, 647]}, "dispersion_cm-1": {"(ζ, 0, 0)": {"ζ = 0": [0, 0, 0, 38, 47, 66, 97, 122, 133, 173, 209, 255, 267, 279, 317, 337, 367, 394, 496, 537, 583, 584, 636, 656], "ζ = 1/4*": [17, 21, 39, 46, 51, 66, 104, 127, 137, 174, 208, 250, 266, 277, 312, 336, 361, 392, 493, 541, 579, 586, 641, 662], "ζ = 1/2*": [25, 34, 54, 59, 62, 70, 128, 141, 149, 180, 207, 241, 263, 271, 299, 327, 355, 386, 487, 549, 575, 587, 653, 676], "ζ = 3/4*": [30, 42, 58, 62, 67, 78, 145, 154, 172, 199, 211, 232, 256, 264, 280, 300, 360, 379, 481, 557, 571, 589, 665, 690], "ζ = 1": [32, 45, 59, 63, 67, 81, 147, 163, 187, 201, 227, 228, 259, 259, 269, 276, 367, 372, 479, 561, 568, 589, 670, 695]}, "(0, ζ, 0)": {"ζ = 0": [0, 0, 0, 38, 47, 66, 92, 132, 133, 173, 210, 255, 267, 278, 312, 337, 367, 390, 478, 538, 565, 593, 656, 667], "ζ = 1/4*": [29, 38, 47, 54, 63, 76, 111, 134, 136, 174, 207, 248, 252, 280, 311, 322, 374, 390, 477, 545, 566, 601, 650, 668], "ζ = 1/2*": [46, 52, 56, 65, 74, 86, 128, 150, 151, 188, 213, 217, 248, 280, 297, 314, 369, 391, 477, 553, 570, 627, 633, 670], "ζ = 3/4*": [40, 55, 59, 65, 68, 84, 135, 163, 172, 198, 218, 223, 249, 272, 276, 300, 365, 381, 479, 557, 577, 593, 665, 680], "ζ = 1": [32, 45, 59, 63, 67, 81, 147, 163, 187, 201, 227, 228, 259, 259, 269, 276, 367, 372, 479, 561, 568, 589, 670, 695]}, "(0, 0, ζ)": {"ζ = 0": [0, 0, 0, 39, 47, 66, 92, 122, 137, 173, 209, 255, 267, 279, 314, 337, 367, 394, 502, 537, 565, 584, 636, 673], "ζ = 1/8*": [20, 21, 40, 44, 51, 67, 97, 124, 137, 171, 206, 247, 269, 275, 314, 338, 366, 396, 503, 537, 568, 582, 635, 674], "ζ = 1/4*": [34, 35, 47, 59, 68, 76, 110, 130, 145, 165, 198, 232, 264, 271, 312, 340, 365, 401, 507, 537, 574, 581, 633, 676], "ζ = 3/8*": [40, 45, 55, 64, 73, 83, 121, 146, 156, 163, 192, 216, 247, 271, 312, 342, 364, 404, 516, 535, 571, 591, 626, 679], "ζ = 1/2": [42, 48, 63, 64, 73, 81, 129, 146, 155, 175, 194, 207, 236, 270, 312, 342, 363, 406, 525, 530, 568, 599, 620, 679]}}, "density_of_states": {"bin_width_cm-1": 40, "percent_of_modes": [3, 21, 2, 9, 7, 7, 9, 7, 3, 7, 1, 1, 4, 4, 6, 4, 6, 1]}, "mean_frequency_cm-1": 285, "mean_frequency_by_element_cm-1": {"Ag": 76, "B": 533, "Se": 169, "S": 298}, "debye_temperature_of_the_mean_frequency_K": 547, "widest_gap_cm-1": 69, "branch_groups": [{"branches": 16, "range_cm-1": [0, 343], "kinetic_energy_percent": {"S": 39, "Ag": 37, "Se": 18}}, {"branches": 2, "range_cm-1": [353, 406], "kinetic_energy_percent": {"S": 84, "B": 12}}, {"branches": 6, "range_cm-1": [475, 695], "kinetic_energy_percent": {"B": 82, "S": 17}}], "zero_point_energy_meV_per_atom": 53.0, "vibrational_free_energy_meV_per_atom": {"50 K": 52, "100 K": 48, "200 K": 33, "298 K": 8, "600 K": -105, "1000 K": -312}, "vibrational_entropy_J_per_K_mol_atoms": {"50 K": 4.3, "100 K": 10.2, "200 K": 20.1, "298 K": 27.7, "600 K": 43.3, "1000 K": 55.6}, "isochoric_heat_capacity_J_per_K_mol_atoms": {"50 K": 6.2, "100 K": 11.2, "200 K": 17.4, "298 K": 20.5, "600 K": 23.6, "1000 K": 24.4}, "isochoric_specific_heat_at_298_K_J_per_g_K": 0.398, "mean_on_site_force_constant_N_per_m": {"Ag": 51, "B": 194, "Se": 165, "S": 200}, "rms_displacement_along_one_axis_at_298_K_Å": {"Ag": 0.143, "B": 0.09, "Se": 0.1, "S": 0.092}, "rms_displacement_along_one_axis_at_0_K_Å": {"Ag": 0.051, "B": 0.06, "Se": 0.042, "S": 0.048}, "rms_displacement_by_axis_at_298_K_Å": {"Ag": {"a": 0.156, "b": 0.149, "c": 0.127}, "B": {"a": 0.088, "b": 0.088, "c": 0.09}, "Se": {"a": 0.129, "b": 0.087, "c": 0.09}, "S": {"a": 0.091, "b": 0.085, "c": 0.087}}}, "ground_state": {"method": "r²SCAN", "program": "dft", "energy_above_hull_meV_per_atom": 83, "magnetic_order": "none"}, "notes_on_the_results": {"notes": ["For the interpolation, each force constant, apart from the dipoles' part, which is summed by Ewald's method, is shared among its pair's periodic images, with weights that fall as the seventh power of their distance, and the shares are then adjusted to meet Born and Huang's conditions of rotational invariance and zero stress. That leaves the modes at the superlattice's own wavevectors as they were calculated.", "The zone's boundary is listed only where a wave doubles the cell. The softest mode there has 62% of its kinetic energy on Ag, 25% on Se and 11% on S.", "The dispersion's lines are in the reciprocal axes of the conventional cell, and run from Γ up to the wave that doubles the primitive cell. A point with * is interpolated, which is least sure for the lowest branches, and can make a real mode imaginary, or an imaginary one real. At ζ = 0 the longitudinal modes have their shift for that direction."]}, "run_times": {"this_property": ["r²SCAN single point, 27 runs (8 atoms, 192 k-points): 26 to 35 s each on 4 vCPUs (AMD EPYC), summing to 13 min.", "r²SCAN single point, 87 runs (16 atoms, 96 k-points): 12 to 21 s each on 16 vCPUs (AMD EPYC), summing to 23 min.", "r²SCAN DFPT permittivity and Born charges with their ground state (8 atoms, 120 k-points, further k-points of its own for the field's response): 18 s on 16 vCPUs (AMD EPYC).", "phonopy, phonon spectrum and thermal properties from given force constants (8 atoms): 4 s on 4 vCPUs (Intel Xeon).", "phonopy, phonon spectrum and thermal properties from given force constants (8 atoms): 19 s on 1 vCPU (Intel Xeon).", "phonopy, phonon density of states from given force constants (8 atoms): 8 s on 1 vCPU (Intel Xeon).", "phonopy, phonon dispersion from given force constants (8 atoms): 1 s on 1 vCPU (Intel Xeon).", "Together these used 7.1 vCPU-hours."]}}